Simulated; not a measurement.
{"material": "amorphous Si₈₂Al₁₈ oxynitride with 22% N", "family": "silicate, aluminate and oxynitride glasses", "design": {"Al": 18, "Mg": 0, "Sr": 0, "La": 0, "Y": 0, "Sc": 0, "Ta": 0, "Ti": 0, "nitrogen": 22}, "nominal_atomic_percent": {"Si": 30.14, "Al": 6.62, "O": 49.33, "N": 13.91}, "method": "One small cell of this glass, which a learned potential quenched from the melt. r²SCAN in the DFT code relaxed the atoms without spin, in a cell whose volume the potential had set, and HSE06 was run on the result. A gap lies between a cell's highest filled and lowest empty levels at Γ, so tail and defect states count. The formation energy is from the elements' crystals and O₂ and N₂ molecules, with no correction. The quench is many orders of magnitude faster than any real melt's, and the glass has no hydrogen or pores, so a deposited film may be denser or lighter. This composition may crystallise, unmix or lose nitrogen when it is really melted.", "check_against_measurements": "None of these values has been checked against measurements.", "atoms_in_the_cell": {"Al": 5, "N": 11, "O": 39, "Si": 24}, "shows_crystalline_order": false, "formation_energy_ev_per_atom": -2.464, "r2scan_gap_ev": 4.305, "hse06_gap_ev": 5.272, "relaxation": {"converged": true, "steps": 5, "energy_change_ev": -0.096, "largest_force_left_ev_per_angstrom": 0.057}, "structure_from_the_learned_potential": {"cubic_cell_side_angstrom": 10.171, "positions_angstrom": {"Al": [[10.146, 3.921, 6.984], [1.818, 6.043, 5.529], [4.663, 1.565, 3.755], [2.544, 4.031, 3.089], [4.609, 6.086, 3.961]], "N": [[4.564, 2.059, 0.578], [4.001, 6.568, 9.595], [7.125, 1.155, 1.48], [5.332, 10.095, 3.362], [8.829, 3.135, 1.191], [2.615, 10.124, 0.617], [8.816, 0.779, 3.652], [7.586, 8.687, 2.167], [0.201, 5.122, 5.592], [2.727, 5.753, 7.16], [8.836, 3.963, 8.351]], "O": [[8.475, 4.007, 3.688], [1.23, 7.068, 9.016], [0.841, 3.817, 3.198], [1.671, 7.749, 5.281], [9.858, 2.684, 5.423], [8.955, 7.055, 0.086], [3.129, 8.378, 7.727], [8.623, 1.333, 9.134], [6.432, 7.235, 0.3], [0.01, 0.93, 1.277], [0.532, 8.672, 0.787], [3.948, 3.434, 6.439], [3.619, 3.845, 8.982], [4.808, 6.179, 2.216], [5.701, 2.29, 4.867], [5.533, 4.931, 4.842], [5.26, 9.566, 0.728], [2.538, 7.259, 1.474], [6.542, 3.575, 6.892], [2.899, 5.442, 4.135], [4.403, 0.28, 8.623], [0.876, 0.786, 8.839], [6.357, 3.739, 1.912], [5.676, 8.12, 8.079], [6.454, 5.634, 8.482], [3.088, 4.567, 1.285], [4.936, 7.636, 4.587], [1.887, 2.508, 0.376], [7.24, 8.994, 4.857], [9.476, 8.948, 8.576], [1.49, 3.36, 7.571], [0.907, 0.2, 5.074], [3.402, 2.558, 3.226], [9.69, 8.389, 3.973], [1.868, 9.193, 3.038], [4.934, 9.721, 6.114], [7.933, 5.855, 2.009], [9.176, 0.607, 6.679], [6.842, 3.15, 9.579]], "Si": [[7.758, 7.239, 1.186], [9.954, 4.052, 4.377], [3.693, 6.202, 1.088], [10.158, 7.909, 9.641], [7.137, 4.229, 8.196], [8.804, 1.476, 1.98], [4.532, 9.187, 7.592], [8.331, 9.21, 3.665], [6.289, 9.861, 1.948], [1.033, 8.884, 4.386], [9.587, 0.359, 8.234], [4.18, 0.403, 0.067], [5.639, 6.89, 9.133], [2.92, 4.097, 7.513], [9.697, 1.054, 5.179], [1.283, 1.007, 0.243], [6.189, 2.484, 0.888], [5.409, 3.606, 5.714], [5.592, 9.074, 4.74], [8.603, 2.872, 9.656], [7.903, 4.266, 2.198], [2.745, 6.927, 8.37], [3.309, 3.226, 0.245], [1.985, 8.779, 1.501]]}}, "structure_relaxed_by_dft": {"cubic_cell_side_angstrom": 10.171, "positions_angstrom": {"Al": [[10.156, 3.957, 6.977], [1.813, 6.061, 5.514], [4.639, 1.534, 3.781], [2.546, 4.012, 3.114], [4.61, 6.079, 3.974]], "N": [[4.57, 2.07, 0.56], [3.993, 6.574, 9.592], [7.125, 1.153, 1.473], [5.338, 10.074, 3.374], [8.812, 3.136, 1.194], [2.63, 10.133, 0.627], [8.816, 0.76, 3.653], [7.579, 8.687, 2.167], [0.214, 5.124, 5.574], [2.71, 5.752, 7.152], [8.823, 3.979, 8.335]], "O": [[8.46, 3.996, 3.695], [1.219, 7.098, 8.999], [0.838, 3.795, 3.19], [1.69, 7.77, 5.279], [9.854, 2.679, 5.413], [8.962, 7.062, 0.09], [3.132, 8.389, 7.726], [8.667, 1.358, 9.158], [6.428, 7.219, 0.3], [0.008, 0.945, 1.267], [0.539, 8.691, 0.789], [3.922, 3.434, 6.421], [3.622, 3.864, 8.974], [4.807, 6.203, 2.222], [5.682, 2.24, 4.899], [5.526, 4.891, 4.817], [5.267, 9.569, 0.718], [2.542, 7.264, 1.479], [6.537, 3.563, 6.881], [2.896, 5.437, 4.136], [4.401, 0.29, 8.62], [0.894, 0.754, 8.848], [6.354, 3.744, 1.918], [5.678, 8.129, 8.093], [6.407, 5.615, 8.47], [3.106, 4.561, 1.294], [4.936, 7.62, 4.629], [1.887, 2.513, 0.336], [7.256, 8.954, 4.865], [9.451, 8.962, 8.592], [1.483, 3.357, 7.567], [0.898, 0.195, 5.071], [3.402, 2.541, 3.24], [9.696, 8.38, 3.953], [1.887, 9.196, 3.042], [4.953, 9.722, 6.121], [7.931, 5.868, 2.024], [9.192, 0.625, 6.694], [6.859, 3.157, 9.58]], "Si": [[7.761, 7.244, 1.18], [9.958, 4.049, 4.368], [3.702, 6.214, 1.087], [10.161, 7.934, 9.644], [7.122, 4.227, 8.179], [8.803, 1.482, 1.992], [4.536, 9.19, 7.593], [8.334, 9.189, 3.667], [6.279, 9.855, 1.954], [1.033, 8.883, 4.382], [9.599, 0.364, 8.244], [4.19, 0.406, 0.059], [5.631, 6.889, 9.129], [2.914, 4.096, 7.503], [9.699, 1.059, 5.178], [1.29, 1.004, 0.243], [6.195, 2.493, 0.881], [5.39, 3.583, 5.709], [5.606, 9.048, 4.756], [8.6, 2.899, 9.651], [7.901, 4.274, 2.207], [2.735, 6.933, 8.35], [3.31, 3.247, 0.239], [1.991, 8.781, 1.505]]}}, "run_times": ["a learned potential's quench at 7 K/ps in LAMMPS, 4 melts to a run, 4 runs (400 atoms): 2,938 to 5,329 s each on 4 vCPUs (AMD EPYC, Intel Xeon).", "a learned potential's quench of 6 small cells in LAMMPS (79 atoms): 406 s on 4 vCPUs (AMD EPYC).", "r²SCAN relaxation, 6 runs (79 to 84 atoms): 17 to 74 s each on 16 vCPUs (AMD EPYC, Intel Xeon).", "r²SCAN single point, 6 runs (79 to 84 atoms): 6 to 12 s each on 16 vCPUs (AMD EPYC, Intel Xeon).", "HSE06 single point, 6 runs (79 to 84 atoms): 13 to 37 s each on 16 vCPUs (AMD EPYC, Intel Xeon)."]}